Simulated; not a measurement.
{"series": "Core-level shifts of the host's atoms around a guest on a site of Zr next to Si on a site of Hf in Hf₀.₅Zr₀.₅O₂ in hafnia's polar orthorhombic form, with Hf and Zr in alternate (001) planes", "what_changes": "the guest and the charge, and with them at times the shape or the kind of site", "about": "These values are gathered from the members' own records, and the series may have further members that aren't given here. A pair of members is compared in the methods that have both. The methods disagree on it if two put it in opposite orders, each by more than any stated margin, and it's otherwise too close to tell if one is within that margin. Signs are counted likewise. A percentage is null where the mean size is within the margin. Agreement between methods doesn't show that they're right.", "quantities": [{"quantity": "the O 1s shift of any O that is bonded to H, or else of the defect's own O, or else of the one whose bonds it changes most, or if our count of bonds finds none, of the one within 5.5 Å that has the largest initial-state shift, against its own site in the perfect crystal (or, if it's on none, the mean of the sites), in eV", "methods_and_checks": ["Each is a ΔSCF shift in VASP, with a whole core hole, on r²SCAN's structure in a cell of 144 sites, and is positive for a higher binding energy. A small v is a vacancy. This method missed its lab check: r²SCAN's shifts of hosts' atoms were a mean 56% off those measured for the same bonds at surfaces, at interfaces and in films, mostly too large at charged defects and too small at neutral ones, and its shifts of guests were 89% off. That of Si–H in silicon had the wrong sign, and no metal's line was checked."], "members": [{"member": "Al_Zr–Si_Hf(-1)", "note": "The O is on or near a site of its own, 1.8 Å from the nearest part of the defect, and has 1 Si at 1.77 Å, 1 Zr at 2.10 Å and 1 Hf at 2.26 Å.", "r²SCAN": -0.57, "HSE06": -0.65, "PBEsol": -0.55}, {"member": "La_Zr–Si_Hf(-1)", "note": "The O is on or near a site of its own, 1.7 Å from the nearest part of the defect, and has 1 Si at 1.65 Å, 1 Zr at 2.19 Å and 1 La at 2.40 Å.", "r²SCAN": 0.4, "HSE06": 0.39, "PBEsol": 0.36}], "agreement": {"margin": 0.1, "all methods": {"on_each_member's_sign": {"agree": 2, "disagree": 0}, "on_each_pair's_order": {"agree": 1, "disagree": 0}}, "HSE06 against r²SCAN": {"on_each_member's_sign": {"agree": 2, "disagree": 0}, "on_each_pair's_order": {"agree": 1, "disagree": 0}, "mean_difference": -0.045, "mean_absolute_difference_as_percent_of_the_mean_size": 9.3, "mean_absolute_difference_in_changes_between_members_as_percent_of_their_mean_size": 7.2}, "PBEsol against r²SCAN": {"on_each_member's_sign": {"agree": 2, "disagree": 0}, "on_each_pair's_order": {"agree": 1, "disagree": 0}, "mean_difference": -0.01, "mean_absolute_difference_as_percent_of_the_mean_size": 6.2, "mean_absolute_difference_in_changes_between_members_as_percent_of_their_mean_size": 6.2}}}]}